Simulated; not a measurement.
{"material": "P-3m1 Ba₃MgNb₂O₉(11-20) on F-43m GaAs(110)", "family": "junctions of semiconductors and insulators", "design": {"substrate": "GaAs", "film": "Ba3MgNb2O9", "fit": 1}, "method": "One abrupt interface between two stoichiometric slabs in vacuum, at 0 K, with the film strained to the substrate. Indices are on the axes of each space group's standard setting. Each crystal was relaxed beforehand in r²SCAN+rVV10 in VASP. The learned potential PET-MAD ranked its faces and endings, and with D3 chose the arrangement, and but for magnetic metals and some other magnets set the film's thinning and inner displacements and each slab's far face, which DFT holds as they are. r²SCAN+rVV10 in our DFT code (PAW, 480 eV, dipole correction) relaxed up to 6 Å on each side of the interface, and the same atoms of each slab alone, for up to three pairs of endings. The values are those of the pair with the highest work of separation less the cost of its two cuts, which is the potential's less what the bare slabs gain in DFT. Band edges are those of the unstrained bulk crystals in HSE06, plus any spin–orbit shift from r²SCAN in VASP, lined up by the atoms' potentials in each slab's middle, and followed to the interface along any field there.", "check_against_measurements": {"summary": "The valence offsets were compared with published measurements on 103 pairs, whatever face was measured, and the conduction offsets on 40, many of them derived from measured gaps. They were 0.91 and 0.93 eV off (root mean square). Half of the valence offsets were within 0.38 eV, but 19 missed by over 1 eV, and the worst by 3.9 eV. Sorted afterwards, those with a face that is said to be made neutral by a partly filled plane, or with a warning of a field, did no better than predicting no change, and those with a gap of over 6 eV were about 1.2 eV off. The work and the dipole are unchecked. About a fifth of the library was added after this comparison: most of its magnets, ordered alloys and semimetals, every crystal of over 24 atoms, and those with Pr, Nd or a noble gas.", "properties": {"valence offset": {"bar": "missed, with a mean error in a change of 0.92 eV, against a bar of 0.35 and 1.76 for predicting no change", "least_change_taken_as_resolved": "0.95 eV"}, "conduction offset": {"bar": "missed, with a mean error in a change of 0.70 eV, against a bar of 0.35 and 1.42 for predicting no change", "least_change_taken_as_resolved": "0.95 eV"}}}, "known_limit": "Our DFT code often warns that a k-mesh, which is shifted off Γ, lacks the crystal's symmetry. For 107 bulk crystals with that warning, the HSE06 gaps were within 0.1 eV of VASP's. Its effect on the slabs is untested.", "warnings": ["Nothing tests how far the two crystals would react in time, or whether this interface could be grown. Other faces, endings or oxygen contents can give very different values."], "caution": "Some of these results are doubtful; see the notes after them.", "substrate": {"formula": "GaAs", "space_group": "F-43m", "lattice_lengths_A": [5.65, 5.65, 5.65], "face": "(110)", "cells_in_the_ending": 1, "outer_planes_before_relaxing": "GaAs, GaAs at 2.0 Å", "on_the_relaxed_bare_face": "each element's outermost atom lies at a depth of 0.0 Å for As and 0.7 Å for Ga", "hse06_gap_eV": 1.31, "r2scan_rvv10_gap_without_spin_orbit_coupling_eV": 1.02, "spin_orbit_coupling_included": true, "bare_ionisation_energy_eV": 5.17, "bare_electron_affinity_eV": 3.86}, "film": {"formula": "Ba3MgNb2O9", "space_group": "P-3m1", "lattice_lengths_A": [5.762, 5.762, 7.072], "face": "(11-20)", "cells_in_the_ending": 1, "outer_planes_before_relaxing": "O₃, Ba₃MgNb₂O₃ at 1.4 Å, O₆ at 2.9 Å (the cut goes through a plane of O₆, and leaves it partly filled, with O₃)", "on_the_relaxed_bare_face": "each element's outermost atom lies at a depth of 0.0 Å for O, 1.1 Å for Ba, 1.2 Å for Nb and 1.7 Å for Mg", "note": "The lattice lengths are the unstrained crystal's, and the bare levels the strained film's.", "hse06_gap_eV": 4.26, "r2scan_rvv10_gap_without_spin_orbit_coupling_eV": 3.29, "spin_orbit_coupling_included": true, "bare_ionisation_energy_eV": 7.18, "bare_electron_affinity_eV": 2.92}, "fit": "1 cell of Ba₃MgNb₂O₉(11-20) on 3 of GaAs(110), with [0001] along [1-1-2], in 67.7 Å² and 177 atoms; the film is strained by −1.9% and −2.1% in the plane and +1.4% along its normal", "values": {"valence_offset_eV": -3.56, "conduction_offset_eV": -0.61, "work_of_separation_J_per_m2": 0.95, "shortest_distance_across_A": 1.95, "interface_dipole_eV": -1.55, "alignment": "staggered (type II), with the lower conduction edge in Ba₃MgNb₂O₉ and the higher valence edge in GaAs"}, "standard_errors": {}, "definitions": {"valence_offset_eV": "The film's valence edge less the substrate's.", "conduction_offset_eV": "The film's conduction edge less the substrate's.", "work_of_separation_J_per_m2": "The energy to part the interface into two relaxed slabs, with the film still strained.", "shortest_distance_across_A": "The shortest distance between an atom of the substrate and one of the film.", "interface_dipole_eV": "How far joining raises the film's levels against the substrate's, from where a common vacuum level puts them."}, "search": ["the learned potential PET-MAD, with D3's dispersion, relaxed 32 placings, and has a work of separation of 0.89 J/m² for this one", "GaAs ends, before relaxing and in one cell of its face, in GaAs, GaAs at 2.0 Å", "Ba₃MgNb₂O₉ ends, before relaxing and in one cell of its face, in O₃, Ba₃MgNb₂O₃ at 1.4 Å, O₆ at 2.9 Å (the cut goes through a plane of O₆, and leaves it partly filled, with O₃)"], "other_endings": [], "bonding": "shortest distance across 1.95 Å (O–Ga, the film's atom first); contacts within 1.17 times their covalent radii and 0.7 Å of both atoms' shortest: O–Ga 4.4 per nm² at 1.95–2.04 Å, Mg–As 1.5 per nm² at 2.80 Å, Ba–As 3.0 per nm² at 3.11–3.26 Å", "structure": {"cell_A": [[3.995, 5.65, 0.0], [-7.99, 5.65, 0.0], [0.0, 0.0, 57.6]], "symbols": "Ga As Ga As Ga As Ga As Ga As Ga As Ga As Ga As Ga As Ga As Ga As Ga As Ga As Ga As Ga As Ga As Ga As Ga As Ga As Ga As Ga As Ga As Ga As Ga As Ga As Ga As Ga As Ga As Ga As Ga As Ga As Ga As Ga As Ga As Ga As Ga As O O O Ba Ba Ba Mg Nb Nb O O O O O O O O O Ba Ba Ba Mg Nb Nb O O O O O O O O O Ba Ba Ba Mg Nb Nb O O O O O O O O O Ba Ba Ba Mg Nb Nb O O O O O O O O O Ba Ba Ba Mg Nb Nb O O O O O O O O O Ba Ba Ba Mg Nb Nb O O O O O O O O O Ba Ba Ba Mg Nb Nb O O O O O O", "substrate_atoms": 72, "positions_from_the_learned_potential_A": [[-2.0, 8.07, 7.48], [-4.0, 6.88, 6.81], [-4.0, 5.66, 8.96], [-6.0, 4.25, 9.06], [-2.0, 8.46, 11.06], [-4.0, 7.04, 11.03], [-3.99, 5.65, 13.04], [-5.99, 4.24, 13.04], [-2.0, 8.47, 15.04], [-3.99, 7.06, 15.04], [-3.99, 5.65, 17.04], [-5.99, 4.24, 17.04], [-2.0, 8.47, 19.04], [-3.99, 7.06, 19.04], [-3.99, 5.65, 21.03], [-5.99, 4.24, 21.03], [-2.0, 8.47, 23.03], [-3.99, 7.06, 23.03], [-4.03, 5.67, 25.04], [-6.01, 4.25, 24.94], [-1.99, 8.4, 26.82], [-4.02, 7.07, 27.04], [-4.05, 5.4, 28.85], [-1.99, 9.57, 28.82], [-6.0, 8.07, 7.48], [-0.01, 1.23, 6.81], [-0.0, 0.01, 8.96], [1.99, 4.25, 9.06], [-5.99, 8.46, 11.06], [-0.0, 1.39, 11.03], [-7.99, 5.65, 13.04], [2.0, 4.24, 13.04], [2.0, 2.82, 15.04], [0.0, 1.41, 15.04], [0.0, 0.0, 17.04], [2.0, 4.24, 17.04], [2.0, 2.82, 19.04], [0.0, 1.41, 19.04], [-7.99, 5.65, 21.03], [2.0, 4.24, 21.03], [2.0, 2.82, 23.03], [0.0, 1.41, 23.03], [0.02, 0.05, 25.07], [2.04, 4.23, 25.09], [2.02, 2.95, 27.23], [0.05, 1.49, 27.09], [-3.8, 11.08, 28.84], [1.95, 4.43, 29.32], [-2.0, 2.42, 7.48], [-0.01, 6.88, 6.81], [-0.0, 5.66, 8.96], [-2.0, 4.25, 9.06], [-2.0, 2.81, 11.06], [-0.0, 7.04, 11.03], [0.0, 5.65, 13.04], [-2.0, 4.24, 13.04], [-2.0, 2.82, 15.04], [0.0, 7.06, 15.04], [0.0, 5.65, 17.04], [-2.0, 4.24, 17.04], [-2.0, 2.82, 19.04], [0.0, 7.06, 19.04], [0.0, 5.65, 21.03], [-2.0, 4.24, 21.03], [-2.0, 2.82, 23.03], [0.0, 7.06, 23.03], [0.03, 5.59, 25.0], [-2.01, 4.24, 25.03], [-2.0, 2.81, 27.03], [-0.0, 7.04, 26.93], [-0.21, 5.75, 28.97], [-2.0, 3.99, 29.15], [-6.97, 5.5, 50.5], [-1.32, 7.41, 50.71], [-4.13, 6.43, 50.79], [-0.69, 1.31, 49.28], [-2.27, 5.19, 49.44], [-3.41, 8.8, 49.75], [1.26, 4.22, 49.12], [-0.24, 7.79, 49.31], [-5.46, 6.16, 49.6], [-4.68, 4.07, 49.35], [0.77, 6.09, 49.53], [-6.13, 8.02, 49.52], [-4.16, 6.5, 48.03], [-1.37, 7.33, 47.93], [-2.68, 2.75, 48.02], [-6.75, 5.67, 47.81], [2.68, 4.68, 47.92], [-0.16, 3.71, 47.93], [-4.75, 4.21, 46.52], [-6.01, 7.9, 46.49], [0.6, 6.04, 46.38], [-2.8, 6.97, 46.49], [-4.06, 10.67, 46.48], [-1.38, 3.29, 46.47], [-0.77, 1.36, 46.47], [-3.38, 8.91, 46.47], [-2.11, 5.05, 46.46], [-0.12, 3.68, 45.06], [2.62, 4.66, 45.06], [-6.74, 5.58, 45.01], [-2.75, 2.76, 45.01], [-1.37, 7.48, 44.97], [-4.12, 6.51, 44.97], [-0.75, 1.34, 43.55], [-2.07, 5.1, 43.55], [-3.42, 8.89, 43.55], [1.25, 4.17, 43.55], [-0.13, 7.86, 43.55], [-5.35, 6.13, 43.55], [-4.74, 4.17, 43.55], [0.59, 6.1, 43.55], [-6.07, 7.89, 43.55], [-4.11, 6.5, 42.14], [-1.38, 7.49, 42.14], [-2.74, 2.76, 42.09], [-6.74, 5.58, 42.09], [2.62, 4.66, 42.05], [-0.12, 3.68, 42.05], [-4.74, 4.17, 40.63], [-6.06, 7.93, 40.63], [0.58, 6.06, 40.63], [-2.74, 6.99, 40.63], [-4.13, 10.69, 40.63], [-1.36, 3.3, 40.63], [-0.75, 1.35, 40.63], [-3.41, 8.92, 40.63], [-2.08, 5.07, 40.63], [-0.12, 3.68, 39.22], [2.62, 4.66, 39.22], [-6.74, 5.58, 39.17], [-2.75, 2.76, 39.17], [-1.37, 7.48, 39.13], [-4.12, 6.51, 39.13], [-0.75, 1.34, 37.71], [-2.07, 5.1, 37.71], [-3.42, 8.89, 37.71], [1.25, 4.17, 37.71], [-0.13, 7.86, 37.71], [-5.35, 6.13, 37.71], [-4.74, 4.17, 37.71], [0.59, 6.1, 37.71], [-6.07, 7.89, 37.71], [-4.11, 6.5, 36.3], [-1.38, 7.49, 36.3], [-2.74, 2.76, 36.25], [-6.74, 5.58, 36.25], [2.62, 4.66, 36.21], [-0.12, 3.68, 36.21], [-4.76, 4.19, 34.8], [-6.04, 7.91, 34.81], [0.59, 6.05, 34.85], [-2.79, 6.98, 34.81], [-4.09, 10.67, 34.79], [-1.37, 3.29, 34.82], [-0.78, 1.36, 34.76], [-3.4, 8.9, 34.82], [-2.09, 5.07, 34.81], [-0.18, 3.69, 33.33], [2.7, 4.64, 33.34], [-6.72, 5.57, 33.4], [-2.77, 2.82, 33.28], [-1.47, 7.43, 33.22], [-4.15, 6.47, 33.27], [-0.79, 1.44, 31.9], [-2.21, 5.18, 32.01], [-3.48, 8.87, 31.67], [1.28, 4.21, 32.05], [-0.18, 7.84, 31.95], [-5.5, 6.15, 31.83], [-4.78, 4.07, 31.85], [0.78, 6.14, 32.13], [-6.1, 7.94, 32.01], [-4.16, 6.43, 30.49], [-0.8, 7.06, 30.34], [-7.05, 5.75, 30.7]], "relaxed_positions_A": [[-2.0, 8.07, 7.48], [-4.0, 6.88, 6.81], [-4.0, 5.66, 8.96], [-6.0, 4.25, 9.06], [-2.0, 8.46, 11.06], [-4.0, 7.04, 11.03], [-3.99, 5.65, 13.04], [-5.99, 4.24, 13.04], [-2.0, 8.47, 15.04], [-3.99, 7.06, 15.04], [-3.99, 5.65, 17.04], [-5.99, 4.24, 17.04], [-2.0, 8.47, 19.04], [-3.99, 7.06, 19.04], [-3.99, 5.65, 21.03], [-5.99, 4.24, 21.03], [-2.0, 8.47, 23.03], [-3.99, 7.06, 23.03], [-4.03, 5.66, 25.03], [-6.01, 4.26, 24.95], [-2.0, 8.4, 26.81], [-4.02, 7.06, 27.03], [-4.05, 5.41, 28.84], [-1.96, 9.54, 28.85], [-6.0, 8.07, 7.48], [-0.01, 1.23, 6.81], [-0.0, 0.01, 8.96], [1.99, 4.25, 9.06], [-5.99, 8.46, 11.06], [-0.0, 1.39, 11.03], [-7.99, 5.65, 13.04], [2.0, 4.24, 13.04], [2.0, 2.82, 15.04], [0.0, 1.41, 15.04], [0.0, 0.0, 17.04], [2.0, 4.24, 17.04], [2.0, 2.82, 19.04], [0.0, 1.41, 19.04], [-7.99, 5.65, 21.03], [2.0, 4.24, 21.03], [2.0, 2.82, 23.03], [0.0, 1.41, 23.03], [0.01, 0.04, 25.06], [2.04, 4.22, 25.09], [2.01, 2.95, 27.23], [0.05, 1.47, 27.1], [-3.78, 11.06, 28.84], [1.94, 4.45, 29.33], [-2.0, 2.42, 7.48], [-0.01, 6.88, 6.81], [-0.0, 5.66, 8.96], [-2.0, 4.25, 9.06], [-2.0, 2.81, 11.06], [-0.0, 7.04, 11.03], [0.0, 5.65, 13.04], [-2.0, 4.24, 13.04], [-2.0, 2.82, 15.04], [0.0, 7.06, 15.04], [0.0, 5.65, 17.04], [-2.0, 4.24, 17.04], [-2.0, 2.82, 19.04], [0.0, 7.06, 19.04], [0.0, 5.65, 21.03], [-2.0, 4.24, 21.03], [-2.0, 2.82, 23.03], [0.0, 7.06, 23.03], [0.03, 5.59, 24.99], [-2.01, 4.24, 25.04], [-2.0, 2.8, 27.03], [-0.01, 7.04, 26.93], [-0.22, 5.76, 28.98], [-2.01, 4.0, 29.15], [-6.98, 5.53, 50.5], [-1.33, 7.43, 50.71], [-4.14, 6.46, 50.79], [-0.7, 1.33, 49.28], [-2.28, 5.21, 49.44], [-3.42, 8.82, 49.75], [1.25, 4.24, 49.12], [-0.25, 7.81, 49.31], [-5.46, 6.19, 49.6], [-4.69, 4.09, 49.35], [0.76, 6.12, 49.53], [-6.14, 8.04, 49.52], [-4.17, 6.52, 48.04], [-1.38, 7.35, 47.93], [-2.69, 2.77, 48.02], [-6.76, 5.69, 47.81], [2.67, 4.7, 47.92], [-0.17, 3.74, 47.93], [-4.76, 4.23, 46.53], [-6.02, 7.92, 46.49], [0.59, 6.06, 46.39], [-2.81, 6.99, 46.5], [-4.07, 10.69, 46.49], [-1.39, 3.31, 46.47], [-0.78, 1.38, 46.47], [-3.39, 8.93, 46.47], [-2.12, 5.07, 46.46], [-0.13, 3.7, 45.06], [2.61, 4.69, 45.06], [-6.75, 5.6, 45.02], [-2.76, 2.78, 45.01], [-1.38, 7.51, 44.97], [-4.13, 6.53, 44.97], [-0.76, 1.37, 43.56], [-2.08, 5.13, 43.56], [-3.43, 8.91, 43.55], [1.24, 4.19, 43.55], [-0.14, 7.89, 43.55], [-5.36, 6.15, 43.55], [-4.75, 4.19, 43.55], [0.58, 6.12, 43.55], [-6.08, 7.91, 43.55], [-4.12, 6.52, 42.14], [-1.39, 7.51, 42.14], [-2.75, 2.78, 42.09], [-6.75, 5.61, 42.09], [2.61, 4.68, 42.05], [-0.13, 3.7, 42.05], [-4.75, 4.19, 40.63], [-6.07, 7.95, 40.63], [0.57, 6.09, 40.63], [-2.75, 7.02, 40.63], [-4.14, 10.71, 40.63], [-1.37, 3.32, 40.63], [-0.76, 1.37, 40.63], [-3.42, 8.94, 40.63], [-2.09, 5.09, 40.63], [-0.13, 3.7, 39.22], [2.61, 4.69, 39.22], [-6.75, 5.6, 39.17], [-2.76, 2.78, 39.17], [-1.38, 7.51, 39.13], [-4.13, 6.53, 39.13], [-0.76, 1.37, 37.71], [-2.08, 5.13, 37.71], [-3.43, 8.91, 37.71], [1.24, 4.19, 37.71], [-0.14, 7.89, 37.71], [-5.36, 6.15, 37.71], [-4.75, 4.19, 37.71], [0.58, 6.12, 37.71], [-6.08, 7.91, 37.71], [-4.12, 6.52, 36.3], [-1.39, 7.51, 36.3], [-2.75, 2.78, 36.25], [-6.75, 5.61, 36.25], [2.61, 4.68, 36.21], [-0.13, 3.7, 36.21], [-4.77, 4.21, 34.78], [-6.05, 7.93, 34.79], [0.59, 6.07, 34.84], [-2.81, 7.0, 34.8], [-4.1, 10.69, 34.78], [-1.37, 3.32, 34.81], [-0.78, 1.38, 34.76], [-3.4, 8.92, 34.84], [-2.09, 5.09, 34.83], [-0.18, 3.72, 33.33], [2.69, 4.65, 33.34], [-6.73, 5.58, 33.42], [-2.78, 2.84, 33.29], [-1.48, 7.45, 33.22], [-4.17, 6.49, 33.28], [-0.8, 1.48, 31.84], [-2.22, 5.21, 32.0], [-3.49, 8.88, 31.65], [1.28, 4.24, 32.04], [-0.2, 7.86, 31.95], [-5.51, 6.18, 31.83], [-4.78, 4.08, 31.87], [0.78, 6.17, 32.14], [-6.11, 7.95, 32.03], [-4.17, 6.44, 30.49], [-0.81, 7.07, 30.35], [-7.05, 5.75, 30.71]], "largest_force_eV_per_A": 0.065}, "notes_on_the_results": {"warnings": ["In the slab of Ba₃MgNb₂O₉, the elements' potentials have shifted from the bulk's by amounts that differ by 0.28 eV, and their mean places its edges.", "Ba₃MgNb₂O₉'s bare levels, and so the dipole, are those of its partly filled plane, and may be far from a real surface's. So may the line-up, where the crystals hardly bond."]}, "run_times": ["structure search with the learned potential PET-MAD and D3 (177 atoms): 328 s on 16 vCPUs (Intel Xeon).", "r²SCAN+rVV10 potentials and edges of a bulk crystal in our DFT code, 2 runs (2 to 15 atoms): 8 to 9 s each on 16 vCPUs (AMD EPYC, Intel Xeon).", "HSE06 band edges of a bulk crystal in our DFT code, 2 runs (2 to 15 atoms): 10 to 11 s each on 16 vCPUs (AMD EPYC, Intel Xeon).", "r²SCAN+rVV10 relaxation of a slab in our DFT code, 3 runs (72 to 177 atoms): 36 to 841 s each on 16 vCPUs (AMD EPYC).", "r²SCAN+rVV10 single point of a slab in our DFT code, 3 runs (72 to 177 atoms): 46 to 250 s each on 16 vCPUs (AMD EPYC, Intel Xeon)."]}